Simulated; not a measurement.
{"series": "On fluorides and fluorinated surfaces, a metal atom takes 1 NH₃", "what_changes": "the surface", "about": "These values are gathered from the members' own records, and the series may have further members that aren't given here. A pair of members is compared in the methods that have both. The methods disagree on it if two put it in opposite orders, each by more than any stated margin, and it's otherwise too close to tell if one is within that margin. Signs are counted likewise. A percentage is null where the mean size is within the margin. Agreement between methods doesn't show that they're right.", "quantities": [{"quantity": "the energy to take up the last ligand, in eV", "methods_and_checks": ["A model of a step in thermal atomic layer etching. Materials and reagents are varied systematically, so this pair needn't be a known or workable etch. Each value is the energy of its equation's right side less the left, so a large positive one is a very unfavourable step. What isn't in square brackets is a gas. Each gas is the one written molecule, though some would condense or form dimers, as those of Al and Ga do strongly. Plane-wave PAW DFT, with no zero-point terms. Learned potentials proposed the structures, r²SCAN+rVV10 converged them, and any other method is a single point on those. RPBE has no dispersion term, so can put a state that dispersion binds, as it does a large adsorbed molecule, far too high. This sort of step hasn't been checked against measurements on surfaces. With two or more ligands on the atom, one search alone can miss a far lower form. "], "members": [{"member": "BaF₂(111)", "note": "[surface] + NH₃ → [Ba with 1 NH₃].", "r²SCAN+rVV10": -0.46, "HSE06-D3(BJ)": -0.49, "rev-vdW-DF2": -0.43, "RPBE": -0.22, "ωB97M-V": -0.46}, {"member": "CaF₂(111)", "note": "[surface] + NH₃ → [Ca with 1 NH₃].", "r²SCAN+rVV10": -0.63, "HSE06-D3(BJ)": -0.63, "rev-vdW-DF2": -0.57, "RPBE": -0.31, "ωB97M-V": -0.61}, {"member": "CdF₂(111)", "note": "[surface] + NH₃ → [Cd with 1 NH₃].", "r²SCAN+rVV10": -1.09, "HSE06-D3(BJ)": -1.06, "rev-vdW-DF2": -1.02, "RPBE": -0.6, "ωB97M-V": -1.02}, {"member": "GaF₃(01-12) at its fivefold site", "note": "[surface] + NH₃ → [Ga with 1 NH₃].", "r²SCAN+rVV10": -2.54, "HSE06-D3(BJ)": -2.41, "rev-vdW-DF2": -2.3, "RPBE": -1.66, "ωB97M-V": -2.46}, {"member": "GaF₃(01-12) with one added GaF₃ unit", "note": "[surface] + NH₃ → [Ga with 1 NH₃].", "r²SCAN+rVV10": -1.79, "HSE06-D3(BJ)": -1.86, "rev-vdW-DF2": -1.85, "RPBE": -1.59, "ωB97M-V": -1.74}, {"member": "HfF₄(100)", "note": "[surface] + NH₃ → [Hf with 1 NH₃].", "r²SCAN+rVV10": -1.73, "HSE06-D3(BJ)": -1.64, "RPBE": -0.9, "ωB97M-V": -1.73}, {"member": "HfF₄(100) with one added HfF₄ unit", "note": "[surface] + NH₃ → [Hf with 1 NH₃]. It starts from a rebuilt surface, 0.09 eV below the prepared one in r²SCAN+rVV10, in which the Hf atom has 6 F as neighbours. HSE06-D3(BJ), rev-vdW-DF2 and above all RPBE put the prepared surface below the rebuilt one, which shifts their values wherever only one side is rebuilt. With 1 NH₃, 1 of the surface's own F has gone to a new site, and that state's energy includes this, on which the methods can differ much.", "r²SCAN+rVV10": -1.65, "HSE06-D3(BJ)": -1.7, "rev-vdW-DF2": -1.59, "ωB97M-V": -1.57}, {"member": "LaF₃(0001)", "note": "[surface] + NH₃ → [La with 1 NH₃].", "HSE06-D3(BJ)": -0.91, "rev-vdW-DF2": -0.84, "RPBE": -0.44, "ωB97M-V": -0.93}, {"member": "LiF(100)", "note": "[surface] + NH₃ → [Li with 1 NH₃].", "r²SCAN+rVV10": -0.39, "HSE06-D3(BJ)": -0.41, "rev-vdW-DF2": -0.32, "RPBE": -0.09, "ωB97M-V": -0.37}, {"member": "MgF₂(110)", "note": "[surface] + NH₃ → [Mg with 1 NH₃].", "r²SCAN+rVV10": -1.41, "HSE06-D3(BJ)": -1.37, "rev-vdW-DF2": -1.29, "RPBE": -0.89, "ωB97M-V": -1.37}, {"member": "NiF₂(110)", "note": "[surface] + NH₃ → [Ni with 1 NH₃].", "r²SCAN+rVV10": -1.85, "HSE06-D3(BJ)": -1.7, "rev-vdW-DF2": -1.73, "RPBE": -1.2, "ωB97M-V": -1.75}, {"member": "ScF₃(100) at its fivefold site", "note": "[surface] + NH₃ → [Sc with 1 NH₃]. Its own record lists a doubt.", "r²SCAN+rVV10": -1.82, "HSE06-D3(BJ)": -1.77, "rev-vdW-DF2": -1.66, "RPBE": -1.2, "ωB97M-V": -1.84}, {"member": "ScF₃(100) at its sixfold site", "note": "[surface] + NH₃ → [Sc with 1 NH₃]. With 1 NH₃, 1 of the surface's own F has gone to a new site, and that state's energy includes this, on which the methods can differ much. By a learned potential, the surface with 1 NH₃ on its Sc atom is metastable by about 0.5 eV. Its own record lists a doubt.", "r²SCAN+rVV10": -1.33, "HSE06-D3(BJ)": -1.28, "rev-vdW-DF2": -1.2, "RPBE": -0.77, "ωB97M-V": -1.33}, {"member": "SnF₄(001)", "note": "[surface] + NH₃ → [Sn with 1 NH₃].", "r²SCAN+rVV10": -1.49, "HSE06-D3(BJ)": -1.28, "rev-vdW-DF2": -1.62, "RPBE": -1.31, "ωB97M-V": -1.43}, {"member": "SrF₂(111)", "note": "[surface] + NH₃ → [Sr with 1 NH₃].", "HSE06-D3(BJ)": -0.56, "rev-vdW-DF2": -0.51}, {"member": "YF₃(010)", "note": "[surface] + NH₃ → [Y with 1 NH₃].", "r²SCAN+rVV10": -1.15, "HSE06-D3(BJ)": -1.1, "rev-vdW-DF2": -1.03, "RPBE": -0.56, "ωB97M-V": -1.11}, {"member": "ZnF₂(110)", "note": "[surface] + NH₃ → [Zn with 1 NH₃].", "r²SCAN+rVV10": -1.64, "rev-vdW-DF2": -1.49, "RPBE": -0.96}, {"member": "amorphous AlF₃", "note": "[surface] + NH₃ → [Al with 1 NH₃]. With 1 NH₃, 1 of the surface's own F has gone to a new site, and that state's energy includes this, on which the methods can differ much. By a learned potential, the surface with 1 NH₃ on its Al atom is metastable by about 0.6 eV. Its own record lists a doubt.", "r²SCAN+rVV10": -1.4, "HSE06-D3(BJ)": -1.41, "rev-vdW-DF2": -1.35, "RPBE": -1.12, "ωB97M-V": -1.35}, {"member": "amorphous AlOF", "note": "[surface] + NH₃ → [Al with 1 NH₃]. It starts from a rebuilt surface, 0.21 eV below the prepared one in r²SCAN+rVV10, in which the Al atom has 4 F and 2 O as neighbours. An O and an F have also traded sites about 5 Å from that atom, which gives 0.05 eV of that gain. With 1 NH₃, 1 of the surface's own O has changed site. That state's energy includes this, on which the methods can differ much. By a learned potential, the surface with 1 NH₃ on its Al atom is metastable by about 0.4 eV. Its own record lists a doubt.", "r²SCAN+rVV10": -1.35, "HSE06-D3(BJ)": -1.31, "rev-vdW-DF2": -1.27, "RPBE": -0.93, "ωB97M-V": -1.26}, {"member": "amorphous Al₂O₃ with 7.2 F per nm²", "note": "[surface] + NH₃ → [Al with 1 NH₃]. With 1 NH₃, 1 of the surface's own F has gone to a new site, and that state's energy includes this, on which the methods can differ much. The whole face can rebuild to a lower form. Its own record lists a doubt.", "r²SCAN+rVV10": -1.64, "HSE06-D3(BJ)": -1.61, "rev-vdW-DF2": -1.49, "RPBE": -1.04, "ωB97M-V": -1.62}, {"member": "amorphous GaF₃", "note": "[surface] + NH₃ → [Ga with 1 NH₃]. Its own record lists a doubt.", "r²SCAN+rVV10": -1.7, "rev-vdW-DF2": -1.48, "RPBE": -0.74, "ωB97M-V": -1.59}, {"member": "amorphous HfF₄", "note": "[surface] + NH₃ → [Hf with 1 NH₃]. Its own record lists a doubt.", "r²SCAN+rVV10": -1.75, "HSE06-D3(BJ)": -1.65, "rev-vdW-DF2": -1.54, "RPBE": -0.96, "ωB97M-V": -1.72}, {"member": "amorphous HfOF₂", "note": "[surface] + NH₃ → [Hf with 1 NH₃]. It starts from a rebuilt surface, 0.24 eV below the prepared one in r²SCAN+rVV10, in which the Hf atom has moved 2.1 Å and has 6 F and 1 O as neighbours. With 1 NH₃, 1 of the surface's own F has gone to a new site, and that state's energy includes this, on which the methods can differ much. Its own record lists a doubt.", "HSE06-D3(BJ)": -1.39, "rev-vdW-DF2": -1.35, "ωB97M-V": -1.35}, {"member": "amorphous HfO₂ with 6.7 F per nm²", "note": "[surface] + NH₃ → [Hf with 1 NH₃]. It starts from a rebuilt surface, 0.21 eV below the prepared one in r²SCAN+rVV10, in which the Hf atom has 5 F and 1 O as neighbours. An O and an F beside that atom have traded sites. With 1 NH₃, 1 of the surface's own O has changed site. That state's energy includes this, on which the methods can differ much. By a learned potential, the surface with 1 NH₃ on its Hf atom is metastable by about 0.3 eV. The whole face can rebuild to a lower form. Its own record lists a doubt.", "r²SCAN+rVV10": -1.29, "HSE06-D3(BJ)": -1.15, "rev-vdW-DF2": -1.0, "RPBE": 0.08, "ωB97M-V": -1.3}, {"member": "amorphous ZrF₄", "note": "[surface] + NH₃ → [Zr with 1 NH₃]. Its own record lists a doubt.", "r²SCAN+rVV10": -1.5, "HSE06-D3(BJ)": -1.57, "rev-vdW-DF2": -1.33, "RPBE": -0.81}, {"member": "fluorinated anatase TiO₂(101), with 10.3 F per nm²", "note": "[surface] + NH₃ → [Ti with 1 NH₃].", "r²SCAN+rVV10": -0.77, "rev-vdW-DF2": -0.66, "RPBE": -0.1, "ωB97M-V": -0.7}, {"member": "fluorinated bixbyite In₂O₃(111), with 3.4 F per nm²", "note": "[surface] + NH₃ → [In with 1 NH₃]. By a learned potential, the surface with 1 NH₃ on its In atom is metastable by about 0.4 eV.", "r²SCAN+rVV10": -0.86, "HSE06-D3(BJ)": -0.8, "rev-vdW-DF2": -0.71, "RPBE": -0.19, "ωB97M-V": -0.85}, {"member": "fluorinated monoclinic HfO₂(-111), with 18.3 F per nm²", "note": "[surface] + NH₃ → [Hf with 1 NH₃]. It starts from a rebuilt surface, 1.19 eV below the prepared one in r²SCAN+rVV10, in which the Hf atom has already come out onto the surface, 6.3 Å from its site, and has 6 F as neighbours. An O and an F have also traded sites 8 Å from that atom, which gives 0.2 eV of that gain. With 1 NH₃, 1 of the surface's own O has changed site. That state's energy includes this, on which the methods can differ much. The whole face can rebuild to a lower form. Its own record lists a doubt.", "r²SCAN+rVV10": -1.71, "HSE06-D3(BJ)": -1.58, "RPBE": -0.34, "ωB97M-V": -1.7}, {"member": "fluorinated monoclinic ZrO₂(-111), with 18.0 F per nm²", "note": "[surface] + NH₃ → [Zr with 1 NH₃]. It starts from a rebuilt surface, 0.85 eV below the prepared one in r²SCAN+rVV10, in which the Zr atom has already come out onto the surface, 6.4 Å from its site, and has 6 F as neighbours. An O and an F have also traded sites 8 Å from that atom, which gives 0.2 eV of that gain. With 1 NH₃, 1 of the surface's own O has changed site. That state's energy includes this, on which the methods can differ much. The whole face can rebuild to a lower form. Its own record lists a doubt.", "r²SCAN+rVV10": -1.6, "HSE06-D3(BJ)": -1.58, "rev-vdW-DF2": -1.34, "RPBE": -0.32, "ωB97M-V": -1.66}, {"member": "fluorinated rutile SnO₂(110), with 9.3 F per nm²", "note": "[surface] + NH₃ → [Sn with 1 NH₃]. With 1 NH₃, 1 of the surface's own F has gone to a new site, and that state's energy includes this, on which the methods can differ much. Its own record lists a doubt.", "r²SCAN+rVV10": -1.06, "HSE06-D3(BJ)": -0.99, "rev-vdW-DF2": -0.92, "RPBE": -0.23, "ωB97M-V": -1.03}, {"member": "fluorinated wurtzite ZnO(10-10), with 11.9 F per nm²", "note": "[surface] + NH₃ → [Zn with 1 NH₃]. With 1 NH₃, 1 of the surface's own O has changed site. That state's energy includes this, on which the methods can differ much. The whole face can rebuild to a lower form.", "r²SCAN+rVV10": -1.63, "HSE06-D3(BJ)": -1.63, "rev-vdW-DF2": -1.58, "RPBE": -1.37, "ωB97M-V": -1.67}, {"member": "fluorinated α-Al₂O₃(0001), with 10.2 F per nm²", "note": "[surface] + NH₃ → [Al with 1 NH₃]. It starts from a rebuilt surface, 0.97 eV below the prepared one in r²SCAN+rVV10, in which the Al atom has moved 5.5 Å and has 3 F and 3 O as neighbours. With 1 NH₃, 1 of the surface's own F has gone to a new site, and that state's energy includes this, on which the methods can differ much. Its own record lists a doubt.", "r²SCAN+rVV10": -2.02, "HSE06-D3(BJ)": -2.03, "rev-vdW-DF2": -1.9, "RPBE": -1.59, "ωB97M-V": -1.95}, {"member": "fluorinated α-Al₂O₃(0001), with 15.3 F per nm²", "note": "One of its states wasn't found as a sound minimum, though it may have one."}, {"member": "fluorinated β-Ga₂O₃(010), with 11.6 F per nm²", "note": "[surface] + NH₃ → [Ga with 1 NH₃]. The whole face can rebuild to a lower form.", "r²SCAN+rVV10": -2.2, "HSE06-D3(BJ)": -2.16, "rev-vdW-DF2": -1.98, "ωB97M-V": -2.12}, {"member": "α-AlF₃(01-12) at its fivefold site", "note": "[surface] + NH₃ → [Al with 1 NH₃].", "r²SCAN+rVV10": -2.5, "HSE06-D3(BJ)": -2.4, "rev-vdW-DF2": -2.29, "RPBE": -1.69, "ωB97M-V": -2.42}, {"member": "α-AlF₃(01-12) at its sixfold site", "note": "[surface] + NH₃ → [Al with 1 NH₃]. With 1 NH₃, 1 of the surface's own F has gone to a new site, and that state's energy includes this, on which the methods can differ much. By a learned potential, the surface with 1 NH₃ on its Al atom is metastable by about 0.7 eV.", "r²SCAN+rVV10": -1.89, "HSE06-D3(BJ)": -1.78, "rev-vdW-DF2": -1.72, "RPBE": -1.16, "ωB97M-V": -1.81}, {"member": "α-AlF₃(01-12) with one added AlF₃ unit", "note": "[surface] + NH₃ → [Al with 1 NH₃]. By a learned potential, the surface with 1 NH₃ on its Al atom is metastable by about 0.7 eV.", "HSE06-D3(BJ)": -1.53, "RPBE": -1.21, "ωB97M-V": -1.49}, {"member": "α-AlF₃(11-20)", "note": "[surface] + NH₃ → [Al with 1 NH₃].", "r²SCAN+rVV10": -2.22, "HSE06-D3(BJ)": -2.15, "rev-vdW-DF2": -2.04, "RPBE": -1.56, "ωB97M-V": -2.16}, {"member": "β-PbF₂(111)", "note": "[surface] + NH₃ → [Pb with 1 NH₃]. The whole face can rebuild to a lower form. Its own record lists a doubt.", "r²SCAN+rVV10": -0.57, "HSE06-D3(BJ)": -0.58, "RPBE": -0.36, "ωB97M-V": -0.53}, {"member": "β-ZrF₄(-111)", "note": "[surface] + NH₃ → [Zr with 1 NH₃].", "r²SCAN+rVV10": -1.26, "HSE06-D3(BJ)": -1.17, "rev-vdW-DF2": -1.09, "RPBE": -0.6, "ωB97M-V": -1.22}, {"member": "β-ZrF₄(100)", "note": "[surface] + NH₃ → [Zr with 1 NH₃].", "r²SCAN+rVV10": -1.6, "rev-vdW-DF2": -1.41, "RPBE": -0.78, "ωB97M-V": -1.59}, {"member": "β-ZrF₄(100) with one added ZrF₄ unit", "note": "[surface] + NH₃ → [Zr with 1 NH₃]. It starts from a rebuilt surface, 0.06 eV below the prepared one in r²SCAN+rVV10, in which the Zr atom has 6 F as neighbours. HSE06-D3(BJ), rev-vdW-DF2 and above all RPBE put the prepared surface below the rebuilt one, which shifts their values wherever only one side is rebuilt. With 1 NH₃, 1 of the surface's own F has gone to a new site, and that state's energy includes this, on which the methods can differ much.", "r²SCAN+rVV10": -1.56, "HSE06-D3(BJ)": -1.63, "rev-vdW-DF2": -1.51, "ωB97M-V": -1.49}]}, {"quantity": "the energy for the atom to leave with its ligands, in eV", "methods_and_checks": ["A model of a step in thermal atomic layer etching. Materials and reagents are varied systematically, so this pair needn't be a known or workable etch. Each value is the energy of its equation's right side less the left, so a large positive one is a very unfavourable step. What isn't in square brackets is a gas. Each gas is the one written molecule, though some would condense or form dimers, as those of Al and Ga do strongly. Plane-wave PAW DFT, with no zero-point terms. Learned potentials proposed the structures, r²SCAN+rVV10 converged them, and any other method is a single point on those. RPBE has no dispersion term, so can put a state that dispersion binds, as it does a large adsorbed molecule, far too high. This sort of step hasn't been checked against measurements on surfaces. With two or more ligands on the atom, one search alone can miss a far lower form. "], "members": [{"member": "BaF₂(111)", "note": "[Ba with 1 NH₃] → [vacancy] + BaF₂(NH₃).", "r²SCAN+rVV10": 5.75, "HSE06-D3(BJ)": 5.68, "rev-vdW-DF2": 5.27, "RPBE": 4.01, "ωB97M-V": 5.95}, {"member": "CaF₂(111)", "note": "[Ca with 1 NH₃] → [vacancy] + CaF₂(NH₃).", "r²SCAN+rVV10": 6.22, "HSE06-D3(BJ)": 6.13, "rev-vdW-DF2": 5.59, "RPBE": 4.29, "ωB97M-V": 6.29}, {"member": "CdF₂(111)", "note": "[Cd with 1 NH₃] → [vacancy] + CdF₂(NH₃).", "r²SCAN+rVV10": 5.03, "HSE06-D3(BJ)": 4.5, "rev-vdW-DF2": 4.08, "RPBE": 2.47, "ωB97M-V": 4.93}, {"member": "GaF₃(01-12) at its fivefold site", "note": "[Ga with 1 NH₃] → [vacancy] + GaF₃(NH₃). In r²SCAN+rVV10 the vacancy can heal by 1.1 eV.", "r²SCAN+rVV10": 5.57, "HSE06-D3(BJ)": 4.98, "rev-vdW-DF2": 4.49, "RPBE": 2.64, "ωB97M-V": 5.34}, {"member": "GaF₃(01-12) with one added GaF₃ unit", "note": "[Ga with 1 NH₃] → [vacancy] + GaF₃(NH₃).", "r²SCAN+rVV10": 3.05, "HSE06-D3(BJ)": 2.69, "rev-vdW-DF2": 2.47, "RPBE": 1.23, "ωB97M-V": 2.88}, {"member": "HfF₄(100)", "note": "[Hf with 1 NH₃] → [vacancy] + HfF₄(NH₃).", "r²SCAN+rVV10": 4.25, "HSE06-D3(BJ)": 3.81, "rev-vdW-DF2": 3.22, "RPBE": 0.96, "ωB97M-V": 4.3}, {"member": "HfF₄(100) with one added HfF₄ unit", "note": "[Hf with 1 NH₃] → [vacancy] + HfF₄(NH₃). It starts from a rebuilt surface, 0.09 eV below the prepared one in r²SCAN+rVV10, in which the Hf atom has 6 F as neighbours. HSE06-D3(BJ), rev-vdW-DF2 and above all RPBE put the prepared surface below the rebuilt one, which shifts their values wherever only one side is rebuilt. With 1 NH₃, 1 of the surface's own F has gone to a new site, and that state's energy includes this, on which the methods can differ much.", "r²SCAN+rVV10": 2.74, "HSE06-D3(BJ)": 2.24, "rev-vdW-DF2": 1.87, "RPBE": -0.14, "ωB97M-V": 2.73}, {"member": "LaF₃(0001)", "note": "[La with 1 NH₃] → [vacancy] + LaF₃(NH₃).", "r²SCAN+rVV10": 6.29, "HSE06-D3(BJ)": 5.83, "rev-vdW-DF2": 5.26, "RPBE": 2.76, "ωB97M-V": 6.46}, {"member": "LiF(100)", "note": "[Li with 1 NH₃] → [vacancy] + LiF(NH₃).", "r²SCAN+rVV10": 3.72, "HSE06-D3(BJ)": 3.74, "rev-vdW-DF2": 3.26, "RPBE": 2.5, "ωB97M-V": 3.57}, {"member": "MgF₂(110)", "note": "[Mg with 1 NH₃] → [vacancy] + MgF₂(NH₃). In r²SCAN+rVV10 the vacancy can heal by 1.0 eV.", "r²SCAN+rVV10": 6.34, "HSE06-D3(BJ)": 6.07, "rev-vdW-DF2": 5.54, "RPBE": 4.23, "ωB97M-V": 6.1}, {"member": "NiF₂(110)", "note": "[Ni with 1 NH₃] → [vacancy] + NiF₂(NH₃). In r²SCAN+rVV10 the vacancy can heal by 0.9 eV. HSE06-D3(BJ) is less sure here.", "r²SCAN+rVV10": 6.04, "HSE06-D3(BJ)": 5.49, "rev-vdW-DF2": 4.65, "RPBE": 2.97, "ωB97M-V": 5.96}, {"member": "ScF₃(100) at its fivefold site", "note": "[Sc with 1 NH₃] → [vacancy] + ScF₃(NH₃). In r²SCAN+rVV10 the vacancy can heal by 0.5 eV. Its own record lists a doubt.", "r²SCAN+rVV10": 5.35, "HSE06-D3(BJ)": 5.82, "rev-vdW-DF2": 5.02, "RPBE": 4.55, "ωB97M-V": 5.44}, {"member": "ScF₃(100) at its sixfold site", "note": "[Sc with 1 NH₃] → [vacancy] + ScF₃(NH₃). With 1 NH₃, 1 of the surface's own F has gone to a new site, and that state's energy includes this, on which the methods can differ much. By a learned potential, the surface with 1 NH₃ on its Sc atom is metastable by about 0.5 eV. Its own record lists a doubt.", "r²SCAN+rVV10": 4.39, "HSE06-D3(BJ)": 4.88, "rev-vdW-DF2": 4.12, "RPBE": 3.75, "ωB97M-V": 4.43}, {"member": "SnF₄(001)", "note": "[Sn with 1 NH₃] → [vacancy] + SnF₄(NH₃).", "r²SCAN+rVV10": 4.67, "HSE06-D3(BJ)": 4.05, "rev-vdW-DF2": 3.68, "RPBE": 1.86, "ωB97M-V": 4.44}, {"member": "SrF₂(111)", "note": "[Sr with 1 NH₃] → [vacancy] + SrF₂(NH₃).", "r²SCAN+rVV10": 6.48, "HSE06-D3(BJ)": 6.37, "rev-vdW-DF2": 5.91, "RPBE": 4.67, "ωB97M-V": 6.56}, {"member": "YF₃(010)", "note": "[Y with 1 NH₃] → [vacancy] + YF₃(NH₃).", "r²SCAN+rVV10": 6.35, "HSE06-D3(BJ)": 5.73, "rev-vdW-DF2": 5.32, "RPBE": 2.95, "ωB97M-V": 6.42}, {"member": "ZnF₂(110)", "note": "[Zn with 1 NH₃] → [vacancy] + ZnF₂(NH₃). In r²SCAN+rVV10 the vacancy can heal by 0.7 eV.", "r²SCAN+rVV10": 4.69, "HSE06-D3(BJ)": 4.18, "rev-vdW-DF2": 3.74, "RPBE": 2.13, "ωB97M-V": 4.47}, {"member": "amorphous AlF₃", "note": "[Al with 1 NH₃] → [vacancy] + AlF₃(NH₃). With 1 NH₃, 1 of the surface's own F has gone to a new site, and that state's energy includes this, on which the methods can differ much. By a learned potential, the surface with 1 NH₃ on its Al atom is metastable by about 0.6 eV. Its own record lists a doubt.", "r²SCAN+rVV10": 3.91, "HSE06-D3(BJ)": 3.53, "rev-vdW-DF2": 3.33, "RPBE": 2.05, "ωB97M-V": 3.75}, {"member": "amorphous AlOF", "note": "[Al with 1 NH₃] → [vacancy] + AlF₃(NH₃). It starts from a rebuilt surface, 0.21 eV below the prepared one in r²SCAN+rVV10, in which the Al atom has 4 F and 2 O as neighbours. An O and an F have also traded sites about 5 Å from that atom, which gives 0.05 eV of that gain. With 1 NH₃, 1 of the surface's own O has changed site. That state's energy includes this, on which the methods can differ much. Around the vacancy, 1 of the surface's own O has changed site. That state's energy includes this, on which the methods can differ much. By a learned potential, the surface with 1 NH₃ on its Al atom is metastable by about 0.4 eV. In r²SCAN+rVV10 the vacancy can heal by 0.8 eV. Its own record lists a doubt.", "r²SCAN+rVV10": 5.05, "HSE06-D3(BJ)": 4.73, "rev-vdW-DF2": 4.16, "RPBE": 2.23, "ωB97M-V": 4.88}, {"member": "amorphous Al₂O₃ with 7.2 F per nm²", "note": "[Al with 1 NH₃] → [vacancy] + AlF₃(NH₃). With 1 NH₃, 1 of the surface's own F has gone to a new site, and that state's energy includes this, on which the methods can differ much. The whole face can rebuild to a lower form. Its own record lists a doubt.", "r²SCAN+rVV10": 3.09, "HSE06-D3(BJ)": 3.01, "rev-vdW-DF2": 2.55, "RPBE": 1.3, "ωB97M-V": 2.98}, {"member": "amorphous GaF₃", "note": "[Ga with 1 NH₃] → [vacancy] + GaF₃(NH₃). In r²SCAN+rVV10 the vacancy can heal by 0.1 eV. Its own record lists a doubt.", "r²SCAN+rVV10": 3.07, "HSE06-D3(BJ)": 2.68, "rev-vdW-DF2": 2.39, "RPBE": 1.12, "ωB97M-V": 2.91}, {"member": "amorphous HfF₄", "note": "[Hf with 1 NH₃] → [vacancy] + HfF₄(NH₃). Its own record lists a doubt.", "r²SCAN+rVV10": 3.62, "HSE06-D3(BJ)": 3.32, "rev-vdW-DF2": 2.78, "ωB97M-V": 3.66}, {"member": "amorphous HfOF₂", "note": "[Hf with 1 NH₃] → [vacancy] + HfF₄(NH₃). It starts from a rebuilt surface, 0.24 eV below the prepared one in r²SCAN+rVV10, in which the Hf atom has moved 2.1 Å and has 6 F and 1 O as neighbours. With 1 NH₃, 1 of the surface's own F has gone to a new site, and that state's energy includes this, on which the methods can differ much. Its own record lists a doubt.", "r²SCAN+rVV10": 3.45, "HSE06-D3(BJ)": 2.97, "rev-vdW-DF2": 2.61, "ωB97M-V": 3.53}, {"member": "amorphous HfO₂ with 6.7 F per nm²", "note": "[Hf with 1 NH₃] → [vacancy] + HfF₄(NH₃). It starts from a rebuilt surface, 0.21 eV below the prepared one in r²SCAN+rVV10, in which the Hf atom has 5 F and 1 O as neighbours. An O and an F beside that atom have traded sites. With 1 NH₃, 1 of the surface's own O has changed site. That state's energy includes this, on which the methods can differ much. Around the vacancy, 1 of the surface's own O has changed site. That state's energy includes this, on which the methods can differ much. By a learned potential, the surface with 1 NH₃ on its Hf atom is metastable by about 0.3 eV. The whole face can rebuild to a lower form. Its own record lists a doubt.", "r²SCAN+rVV10": 4.7, "HSE06-D3(BJ)": 4.35, "rev-vdW-DF2": 3.65, "RPBE": 1.15, "ωB97M-V": 4.85}, {"member": "amorphous ZrF₄", "note": "[Zr with 1 NH₃] → [vacancy] + ZrF₄(NH₃). Its own record lists a doubt.", "r²SCAN+rVV10": 3.41, "HSE06-D3(BJ)": 3.3, "rev-vdW-DF2": 2.79, "ωB97M-V": 3.38}, {"member": "fluorinated anatase TiO₂(101), with 10.3 F per nm²", "note": "[Ti with 1 NH₃] → [vacancy] + TiF₄(NH₃). Around the vacancy, 1 of the surface's own O has changed site. That state's energy includes this, on which the methods can differ much.", "r²SCAN+rVV10": 3.38, "HSE06-D3(BJ)": 3.36, "rev-vdW-DF2": 2.69, "RPBE": 0.72, "ωB97M-V": 3.33}, {"member": "fluorinated bixbyite In₂O₃(111), with 3.4 F per nm²", "note": "[In with 1 NH₃] → [vacancy] + InF₃(NH₃). By a learned potential, the surface with 1 NH₃ on its In atom is metastable by about 0.4 eV.", "r²SCAN+rVV10": 5.95, "HSE06-D3(BJ)": 5.47, "rev-vdW-DF2": 4.85, "RPBE": 2.89, "ωB97M-V": 6.01}, {"member": "fluorinated monoclinic HfO₂(-111), with 18.3 F per nm²", "note": "[Hf with 1 NH₃] → [vacancy] + HfF₄(NH₃). It starts from a rebuilt surface, 1.19 eV below the prepared one in r²SCAN+rVV10, in which the Hf atom has already come out onto the surface, 6.3 Å from its site, and has 6 F as neighbours. An O and an F have also traded sites 8 Å from that atom, which gives 0.2 eV of that gain. With 1 NH₃, 1 of the surface's own O has changed site. That state's energy includes this, on which the methods can differ much. The whole face can rebuild to a lower form. Its own record lists a doubt.", "r²SCAN+rVV10": 3.36, "HSE06-D3(BJ)": 3.11, "rev-vdW-DF2": 2.58, "RPBE": 0.63, "ωB97M-V": 3.45}, {"member": "fluorinated monoclinic ZrO₂(-111), with 18.0 F per nm²", "note": "[Zr with 1 NH₃] → [vacancy] + ZrF₄(NH₃). It starts from a rebuilt surface, 0.85 eV below the prepared one in r²SCAN+rVV10, in which the Zr atom has already come out onto the surface, 6.4 Å from its site, and has 6 F as neighbours. An O and an F have also traded sites 8 Å from that atom, which gives 0.2 eV of that gain. With 1 NH₃, 1 of the surface's own O has changed site. That state's energy includes this, on which the methods can differ much. The whole face can rebuild to a lower form. Its own record lists a doubt.", "r²SCAN+rVV10": 3.2, "HSE06-D3(BJ)": 3.04, "rev-vdW-DF2": 2.5, "RPBE": 0.53, "ωB97M-V": 3.32}, {"member": "fluorinated rutile SnO₂(110), with 9.3 F per nm²", "note": "[Sn with 1 NH₃] → [vacancy] + SnF₄(NH₃). With 1 NH₃, 1 of the surface's own F has gone to a new site, and that state's energy includes this, on which the methods can differ much. Its own record lists a doubt.", "r²SCAN+rVV10": 5.64, "HSE06-D3(BJ)": 5.45, "rev-vdW-DF2": 4.4, "RPBE": 1.97, "ωB97M-V": 5.72}, {"member": "fluorinated wurtzite ZnO(10-10), with 11.9 F per nm²", "note": "[Zn with 1 NH₃] → [vacancy] + ZnF₂(NH₃). With 1 NH₃, 1 of the surface's own O has changed site. That state's energy includes this, on which the methods can differ much. Around the vacancy, 1 of the surface's own O has changed site. That state's energy includes this, on which the methods can differ much. The whole face can rebuild to a lower form.", "r²SCAN+rVV10": 3.41, "HSE06-D3(BJ)": 3.29, "rev-vdW-DF2": 2.95, "RPBE": 2.12, "ωB97M-V": 3.41}, {"member": "fluorinated α-Al₂O₃(0001), with 10.2 F per nm²", "note": "[Al with 1 NH₃] → [vacancy] + AlF₃(NH₃). It starts from a rebuilt surface, 0.97 eV below the prepared one in r²SCAN+rVV10, in which the Al atom has moved 5.5 Å and has 3 F and 3 O as neighbours. With 1 NH₃, 1 of the surface's own F has gone to a new site, and that state's energy includes this, on which the methods can differ much. Its own record lists a doubt.", "r²SCAN+rVV10": 4.6, "HSE06-D3(BJ)": 4.5, "rev-vdW-DF2": 4.08, "RPBE": 2.96, "ωB97M-V": 4.45}, {"member": "fluorinated α-Al₂O₃(0001), with 15.3 F per nm²", "note": "One of its states wasn't found as a sound minimum, though it may have one."}, {"member": "fluorinated β-Ga₂O₃(010), with 11.6 F per nm²", "note": "[Ga with 1 NH₃] → [vacancy] + GaF₃(NH₃). In r²SCAN+rVV10 the vacancy can heal by 1.2 eV. The whole face can rebuild to a lower form.", "r²SCAN+rVV10": 5.44, "HSE06-D3(BJ)": 4.86, "rev-vdW-DF2": 4.42, "RPBE": 2.37, "ωB97M-V": 5.36}, {"member": "α-AlF₃(01-12) at its fivefold site", "note": "[Al with 1 NH₃] → [vacancy] + AlF₃(NH₃). In r²SCAN+rVV10 the vacancy can heal by 0.7 eV.", "r²SCAN+rVV10": 6.32, "HSE06-D3(BJ)": 5.81, "rev-vdW-DF2": 5.35, "RPBE": 3.44, "ωB97M-V": 6.09}, {"member": "α-AlF₃(01-12) at its sixfold site", "note": "[Al with 1 NH₃] → [vacancy] + AlF₃(NH₃). With 1 NH₃, 1 of the surface's own F has gone to a new site, and that state's energy includes this, on which the methods can differ much. By a learned potential, the surface with 1 NH₃ on its Al atom is metastable by about 0.7 eV. In r²SCAN+rVV10 the vacancy can heal by 0.8 eV.", "r²SCAN+rVV10": 5.78, "HSE06-D3(BJ)": 5.27, "rev-vdW-DF2": 4.83, "RPBE": 2.99, "ωB97M-V": 5.54}, {"member": "α-AlF₃(01-12) with one added AlF₃ unit", "note": "[Al with 1 NH₃] → [vacancy] + AlF₃(NH₃). By a learned potential, the surface with 1 NH₃ on its Al atom is metastable by about 0.7 eV.", "r²SCAN+rVV10": 3.18, "HSE06-D3(BJ)": 2.9, "rev-vdW-DF2": 2.7, "RPBE": 1.53, "ωB97M-V": 3.01}, {"member": "α-AlF₃(11-20)", "note": "[Al with 1 NH₃] → [vacancy] + AlF₃(NH₃). In r²SCAN+rVV10 the vacancy can heal by 0.9 eV.", "r²SCAN+rVV10": 4.63, "HSE06-D3(BJ)": 4.24, "rev-vdW-DF2": 3.86, "RPBE": 2.3, "ωB97M-V": 4.42}, {"member": "β-PbF₂(111)", "note": "[Pb with 1 NH₃] → [vacancy] + PbF₂(NH₃). The whole face can rebuild to a lower form. Its own record lists a doubt.", "r²SCAN+rVV10": 2.42, "HSE06-D3(BJ)": 2.87, "rev-vdW-DF2": 2.99, "RPBE": 2.65, "ωB97M-V": 2.5}, {"member": "β-ZrF₄(-111)", "note": "[Zr with 1 NH₃] → [vacancy] + ZrF₄(NH₃).", "r²SCAN+rVV10": 2.95, "HSE06-D3(BJ)": 2.59, "rev-vdW-DF2": 2.18, "RPBE": 0.44, "ωB97M-V": 2.91}, {"member": "β-ZrF₄(100)", "note": "[Zr with 1 NH₃] → [vacancy] + ZrF₄(NH₃).", "r²SCAN+rVV10": 3.99, "HSE06-D3(BJ)": 3.62, "rev-vdW-DF2": 3.03, "RPBE": 0.74, "ωB97M-V": 4.03}, {"member": "β-ZrF₄(100) with one added ZrF₄ unit", "note": "[Zr with 1 NH₃] → [vacancy] + ZrF₄(NH₃). It starts from a rebuilt surface, 0.06 eV below the prepared one in r²SCAN+rVV10, in which the Zr atom has 6 F as neighbours. HSE06-D3(BJ), rev-vdW-DF2 and above all RPBE put the prepared surface below the rebuilt one, which shifts their values wherever only one side is rebuilt. With 1 NH₃, 1 of the surface's own F has gone to a new site, and that state's energy includes this, on which the methods can differ much.", "r²SCAN+rVV10": 2.6, "HSE06-D3(BJ)": 2.16, "rev-vdW-DF2": 1.78, "RPBE": -0.24, "ωB97M-V": 2.56}]}, {"quantity": "the energy of the whole removal from this site, in eV", "methods_and_checks": ["A model of a step in thermal atomic layer etching. Materials and reagents are varied systematically, so this pair needn't be a known or workable etch. Each value is the energy of its equation's right side less the left, so a large positive one is a very unfavourable step. What isn't in square brackets is a gas. Each gas is the one written molecule, though some would condense or form dimers, as those of Al and Ga do strongly. Plane-wave PAW DFT, with no zero-point terms. Learned potentials proposed the structures, r²SCAN+rVV10 converged them, and any other method is a single point on those. RPBE has no dispersion term, so can put a state that dispersion binds, as it does a large adsorbed molecule, far too high. This sort of step hasn't been checked against measurements on surfaces. With two or more ligands on the atom, one search alone can miss a far lower form. "], "members": [{"member": "BaF₂(111)", "note": "[surface] + NH₃ → [vacancy] + BaF₂(NH₃).", "r²SCAN+rVV10": 5.29, "HSE06-D3(BJ)": 5.19, "rev-vdW-DF2": 4.84, "RPBE": 3.8, "ωB97M-V": 5.49}, {"member": "CaF₂(111)", "note": "[surface] + NH₃ → [vacancy] + CaF₂(NH₃).", "r²SCAN+rVV10": 5.59, "HSE06-D3(BJ)": 5.5, "rev-vdW-DF2": 5.02, "RPBE": 3.98, "ωB97M-V": 5.69}, {"member": "CdF₂(111)", "note": "[surface] + NH₃ → [vacancy] + CdF₂(NH₃).", "r²SCAN+rVV10": 3.95, "HSE06-D3(BJ)": 3.44, "rev-vdW-DF2": 3.07, "RPBE": 1.87, "ωB97M-V": 3.92}, {"member": "GaF₃(01-12) at its fivefold site", "note": "[surface] + NH₃ → [vacancy] + GaF₃(NH₃). In r²SCAN+rVV10 the vacancy can heal by 1.1 eV.", "r²SCAN+rVV10": 3.02, "HSE06-D3(BJ)": 2.58, "rev-vdW-DF2": 2.19, "RPBE": 0.98, "ωB97M-V": 2.89}, {"member": "GaF₃(01-12) with one added GaF₃ unit", "note": "[surface] + NH₃ → [vacancy] + GaF₃(NH₃).", "r²SCAN+rVV10": 1.27, "HSE06-D3(BJ)": 0.83, "rev-vdW-DF2": 0.61, "RPBE": -0.36}, {"member": "HfF₄(100)", "note": "[surface] + NH₃ → [vacancy] + HfF₄(NH₃).", "r²SCAN+rVV10": 2.52, "HSE06-D3(BJ)": 2.17, "rev-vdW-DF2": 1.7, "RPBE": 0.07, "ωB97M-V": 2.57}, {"member": "HfF₄(100) with one added HfF₄ unit", "note": "[surface] + NH₃ → [vacancy] + HfF₄(NH₃). It starts from a rebuilt surface, 0.09 eV below the prepared one in r²SCAN+rVV10, in which the Hf atom has 6 F as neighbours. HSE06-D3(BJ), rev-vdW-DF2 and above all RPBE put the prepared surface below the rebuilt one, which shifts their values wherever only one side is rebuilt.", "r²SCAN+rVV10": 1.09, "ωB97M-V": 1.16}, {"member": "LaF₃(0001)", "note": "[surface] + NH₃ → [vacancy] + LaF₃(NH₃).", "r²SCAN+rVV10": 5.35, "HSE06-D3(BJ)": 4.92, "rev-vdW-DF2": 4.42, "RPBE": 2.32, "ωB97M-V": 5.53}, {"member": "LiF(100)", "note": "[surface] + NH₃ → [vacancy] + LiF(NH₃).", "r²SCAN+rVV10": 3.33, "HSE06-D3(BJ)": 3.32, "rev-vdW-DF2": 2.94, "RPBE": 2.41, "ωB97M-V": 3.2}, {"member": "MgF₂(110)", "note": "[surface] + NH₃ → [vacancy] + MgF₂(NH₃). In r²SCAN+rVV10 the vacancy can heal by 1.0 eV.", "r²SCAN+rVV10": 4.93, "HSE06-D3(BJ)": 4.7, "rev-vdW-DF2": 4.25, "RPBE": 3.33, "ωB97M-V": 4.73}, {"member": "NiF₂(110)", "note": "[surface] + NH₃ → [vacancy] + NiF₂(NH₃). In r²SCAN+rVV10 the vacancy can heal by 0.9 eV. HSE06-D3(BJ) is less sure here.", "r²SCAN+rVV10": 4.19, "HSE06-D3(BJ)": 3.79, "rev-vdW-DF2": 2.93, "RPBE": 1.77, "ωB97M-V": 4.21}, {"member": "ScF₃(100) at its fivefold site", "note": "[surface] + NH₃ → [vacancy] + ScF₃(NH₃). In r²SCAN+rVV10 the vacancy can heal by 0.5 eV. Its own record lists a doubt.", "r²SCAN+rVV10": 3.53, "HSE06-D3(BJ)": 4.05, "rev-vdW-DF2": 3.36, "RPBE": 3.35, "ωB97M-V": 3.6}, {"member": "ScF₃(100) at its sixfold site", "note": "[surface] + NH₃ → [vacancy] + ScF₃(NH₃). Its own record lists a doubt.", "r²SCAN+rVV10": 3.06, "HSE06-D3(BJ)": 3.6, "rev-vdW-DF2": 2.92, "RPBE": 2.98, "ωB97M-V": 3.11}, {"member": "SnF₄(001)", "note": "[surface] + NH₃ → [vacancy] + SnF₄(NH₃).", "r²SCAN+rVV10": 3.19, "HSE06-D3(BJ)": 2.77, "rev-vdW-DF2": 2.07, "ωB97M-V": 3.01}, {"member": "SrF₂(111)", "note": "[surface] + NH₃ → [vacancy] + SrF₂(NH₃).", "r²SCAN+rVV10": 5.93, "HSE06-D3(BJ)": 5.81, "rev-vdW-DF2": 5.41, "RPBE": 4.39, "ωB97M-V": 6.02}, {"member": "YF₃(010)", "note": "[surface] + NH₃ → [vacancy] + YF₃(NH₃).", "r²SCAN+rVV10": 5.2, "HSE06-D3(BJ)": 4.63, "rev-vdW-DF2": 4.29, "RPBE": 2.39, "ωB97M-V": 5.31}, {"member": "ZnF₂(110)", "note": "[surface] + NH₃ → [vacancy] + ZnF₂(NH₃). In r²SCAN+rVV10 the vacancy can heal by 0.7 eV.", "r²SCAN+rVV10": 3.04, "HSE06-D3(BJ)": 2.66, "rev-vdW-DF2": 2.25, "RPBE": 1.16, "ωB97M-V": 2.92}, {"member": "amorphous AlF₃", "note": "[surface] + NH₃ → [vacancy] + AlF₃(NH₃). Its own record lists a doubt.", "r²SCAN+rVV10": 2.52, "HSE06-D3(BJ)": 2.11, "rev-vdW-DF2": 1.98, "ωB97M-V": 2.4}, {"member": "amorphous AlOF", "note": "[surface] + NH₃ → [vacancy] + AlF₃(NH₃). It starts from a rebuilt surface, 0.21 eV below the prepared one in r²SCAN+rVV10, in which the Al atom has 4 F and 2 O as neighbours. An O and an F have also traded sites about 5 Å from that atom, which gives 0.05 eV of that gain. Around the vacancy, 1 of the surface's own O has changed site. That state's energy includes this, on which the methods can differ much. In r²SCAN+rVV10 the vacancy can heal by 0.8 eV. Its own record lists a doubt.", "r²SCAN+rVV10": 3.69, "HSE06-D3(BJ)": 3.42, "rev-vdW-DF2": 2.89, "RPBE": 1.3, "ωB97M-V": 3.61}, {"member": "amorphous Al₂O₃ with 7.2 F per nm²", "note": "[surface] + NH₃ → [vacancy] + AlF₃(NH₃). The whole face can rebuild to a lower form. Its own record lists a doubt.", "r²SCAN+rVV10": 1.45, "HSE06-D3(BJ)": 1.4, "rev-vdW-DF2": 1.06, "RPBE": 0.26, "ωB97M-V": 1.36}, {"member": "amorphous GaF₃", "note": "[surface] + NH₃ → [vacancy] + GaF₃(NH₃). In r²SCAN+rVV10 the vacancy can heal by 0.1 eV. Its own record lists a doubt.", "r²SCAN+rVV10": 1.37, "HSE06-D3(BJ)": 1.12, "rev-vdW-DF2": 0.91, "RPBE": 0.38}, {"member": "amorphous HfF₄", "note": "[surface] + NH₃ → [vacancy] + HfF₄(NH₃). Its own record lists a doubt.", "r²SCAN+rVV10": 1.87, "HSE06-D3(BJ)": 1.66, "rev-vdW-DF2": 1.24, "RPBE": -0.02, "ωB97M-V": 1.94}, {"member": "amorphous HfOF₂", "note": "[surface] + NH₃ → [vacancy] + HfF₄(NH₃). It starts from a rebuilt surface, 0.24 eV below the prepared one in r²SCAN+rVV10, in which the Hf atom has moved 2.1 Å and has 6 F and 1 O as neighbours. Its own record lists a doubt.", "r²SCAN+rVV10": 2.07, "HSE06-D3(BJ)": 1.59, "rev-vdW-DF2": 1.26, "ωB97M-V": 2.17}, {"member": "amorphous HfO₂ with 6.7 F per nm²", "note": "[surface] + NH₃ → [vacancy] + HfF₄(NH₃). It starts from a rebuilt surface, 0.21 eV below the prepared one in r²SCAN+rVV10, in which the Hf atom has 5 F and 1 O as neighbours. An O and an F beside that atom have traded sites. Around the vacancy, 1 of the surface's own O has changed site. That state's energy includes this, on which the methods can differ much. The whole face can rebuild to a lower form. Its own record lists a doubt.", "r²SCAN+rVV10": 3.4, "HSE06-D3(BJ)": 3.21, "rev-vdW-DF2": 2.64, "RPBE": 1.23, "ωB97M-V": 3.55}, {"member": "amorphous ZrF₄", "note": "[surface] + NH₃ → [vacancy] + ZrF₄(NH₃). Its own record lists a doubt.", "r²SCAN+rVV10": 1.92, "HSE06-D3(BJ)": 1.73, "ωB97M-V": 1.93}, {"member": "fluorinated anatase TiO₂(101), with 10.3 F per nm²", "note": "[surface] + NH₃ → [vacancy] + TiF₄(NH₃). Around the vacancy, 1 of the surface's own O has changed site. That state's energy includes this, on which the methods can differ much.", "r²SCAN+rVV10": 2.61, "HSE06-D3(BJ)": 2.71, "rev-vdW-DF2": 2.02, "ωB97M-V": 2.63}, {"member": "fluorinated bixbyite In₂O₃(111), with 3.4 F per nm²", "note": "[surface] + NH₃ → [vacancy] + InF₃(NH₃).", "r²SCAN+rVV10": 5.09, "HSE06-D3(BJ)": 4.68, "rev-vdW-DF2": 4.14, "RPBE": 2.7, "ωB97M-V": 5.16}, {"member": "fluorinated monoclinic HfO₂(-111), with 18.3 F per nm²", "note": "[surface] + NH₃ → [vacancy] + HfF₄(NH₃). It starts from a rebuilt surface, 1.19 eV below the prepared one in r²SCAN+rVV10, in which the Hf atom has already come out onto the surface, 6.3 Å from its site, and has 6 F as neighbours. An O and an F have also traded sites 8 Å from that atom, which gives 0.2 eV of that gain. The whole face can rebuild to a lower form. Its own record lists a doubt.", "r²SCAN+rVV10": 1.65, "HSE06-D3(BJ)": 1.53, "rev-vdW-DF2": 1.2, "RPBE": 0.29, "ωB97M-V": 1.75}, {"member": "fluorinated monoclinic ZrO₂(-111), with 18.0 F per nm²", "note": "[surface] + NH₃ → [vacancy] + ZrF₄(NH₃). It starts from a rebuilt surface, 0.85 eV below the prepared one in r²SCAN+rVV10, in which the Zr atom has already come out onto the surface, 6.4 Å from its site, and has 6 F as neighbours. An O and an F have also traded sites 8 Å from that atom, which gives 0.2 eV of that gain. The whole face can rebuild to a lower form. Its own record lists a doubt.", "r²SCAN+rVV10": 1.6, "rev-vdW-DF2": 1.16, "RPBE": 0.21, "ωB97M-V": 1.66}, {"member": "fluorinated rutile SnO₂(110), with 9.3 F per nm²", "note": "[surface] + NH₃ → [vacancy] + SnF₄(NH₃). Its own record lists a doubt.", "r²SCAN+rVV10": 4.58, "HSE06-D3(BJ)": 4.46, "rev-vdW-DF2": 3.48, "RPBE": 1.74, "ωB97M-V": 4.7}, {"member": "fluorinated wurtzite ZnO(10-10), with 11.9 F per nm²", "note": "[surface] + NH₃ → [vacancy] + ZnF₂(NH₃). Around the vacancy, 1 of the surface's own O has changed site. That state's energy includes this, on which the methods can differ much. The whole face can rebuild to a lower form.", "r²SCAN+rVV10": 1.78, "HSE06-D3(BJ)": 1.66, "RPBE": 0.74, "ωB97M-V": 1.74}, {"member": "fluorinated α-Al₂O₃(0001), with 10.2 F per nm²", "note": "[surface] + NH₃ → [vacancy] + AlF₃(NH₃). It starts from a rebuilt surface, 0.97 eV below the prepared one in r²SCAN+rVV10, in which the Al atom has moved 5.5 Å and has 3 F and 3 O as neighbours. Its own record lists a doubt.", "r²SCAN+rVV10": 2.58, "HSE06-D3(BJ)": 2.47, "rev-vdW-DF2": 2.18, "RPBE": 1.37, "ωB97M-V": 2.51}, {"member": "fluorinated α-Al₂O₃(0001), with 15.3 F per nm²", "note": "[surface] + NH₃ → [vacancy] + AlF₃(NH₃). Its own record lists a doubt.", "r²SCAN+rVV10": 2.98, "HSE06-D3(BJ)": 2.79, "rev-vdW-DF2": 2.3, "RPBE": 0.95, "ωB97M-V": 2.87}, {"member": "fluorinated β-Ga₂O₃(010), with 11.6 F per nm²", "note": "[surface] + NH₃ → [vacancy] + GaF₃(NH₃). In r²SCAN+rVV10 the vacancy can heal by 1.2 eV. The whole face can rebuild to a lower form.", "r²SCAN+rVV10": 3.24, "HSE06-D3(BJ)": 2.7, "rev-vdW-DF2": 2.44, "RPBE": 0.91, "ωB97M-V": 3.24}, {"member": "α-AlF₃(01-12) at its fivefold site", "note": "[surface] + NH₃ → [vacancy] + AlF₃(NH₃). In r²SCAN+rVV10 the vacancy can heal by 0.7 eV.", "r²SCAN+rVV10": 3.82, "HSE06-D3(BJ)": 3.41, "rev-vdW-DF2": 3.06, "RPBE": 1.74, "ωB97M-V": 3.67}, {"member": "α-AlF₃(01-12) at its sixfold site", "note": "[surface] + NH₃ → [vacancy] + AlF₃(NH₃). In r²SCAN+rVV10 the vacancy can heal by 0.8 eV.", "r²SCAN+rVV10": 3.89, "HSE06-D3(BJ)": 3.48, "rev-vdW-DF2": 3.11, "RPBE": 1.83, "ωB97M-V": 3.73}, {"member": "α-AlF₃(01-12) with one added AlF₃ unit", "note": "[surface] + NH₃ → [vacancy] + AlF₃(NH₃).", "r²SCAN+rVV10": 1.64, "HSE06-D3(BJ)": 1.37, "rev-vdW-DF2": 1.15, "RPBE": 0.32}, {"member": "α-AlF₃(11-20)", "note": "[surface] + NH₃ → [vacancy] + AlF₃(NH₃). In r²SCAN+rVV10 the vacancy can heal by 0.9 eV.", "r²SCAN+rVV10": 2.41, "HSE06-D3(BJ)": 2.09, "rev-vdW-DF2": 1.82, "RPBE": 0.74, "ωB97M-V": 2.26}, {"member": "β-PbF₂(111)", "note": "[surface] + NH₃ → [vacancy] + PbF₂(NH₃). The whole face can rebuild to a lower form. Its own record lists a doubt.", "r²SCAN+rVV10": 1.85, "HSE06-D3(BJ)": 2.29, "rev-vdW-DF2": 2.44, "RPBE": 2.3, "ωB97M-V": 1.97}, {"member": "β-ZrF₄(-111)", "note": "[surface] + NH₃ → [vacancy] + ZrF₄(NH₃).", "r²SCAN+rVV10": 1.69, "HSE06-D3(BJ)": 1.42, "rev-vdW-DF2": 1.09, "RPBE": -0.16, "ωB97M-V": 1.69}, {"member": "β-ZrF₄(100)", "note": "[surface] + NH₃ → [vacancy] + ZrF₄(NH₃).", "r²SCAN+rVV10": 2.39, "HSE06-D3(BJ)": 2.1, "rev-vdW-DF2": 1.63, "RPBE": -0.03, "ωB97M-V": 2.44}, {"member": "β-ZrF₄(100) with one added ZrF₄ unit", "note": "[surface] + NH₃ → [vacancy] + ZrF₄(NH₃). It starts from a rebuilt surface, 0.06 eV below the prepared one in r²SCAN+rVV10, in which the Zr atom has 6 F as neighbours. HSE06-D3(BJ), rev-vdW-DF2 and above all RPBE put the prepared surface below the rebuilt one, which shifts their values wherever only one side is rebuilt.", "r²SCAN+rVV10": 1.04, "ωB97M-V": 1.07}]}, {"quantity": "the energy of the whole removal from the bulk crystal, in eV", "methods_and_checks": ["A model of a step in thermal atomic layer etching. Materials and reagents are varied systematically, so this pair needn't be a known or workable etch. Each value is the energy of its equation's right side less the left, so a large positive one is a very unfavourable step. What isn't in square brackets is a gas. Each gas is the one written molecule, though some would condense or form dimers, as those of Al and Ga do strongly. Plane-wave PAW DFT, with no zero-point terms. Learned potentials proposed the structures, r²SCAN+rVV10 converged them, and any other method is a single point on those. RPBE has no dispersion term, so can put a state that dispersion binds, as it does a large adsorbed molecule, far too high. This sort of step hasn't been checked against measurements on surfaces. With two or more ligands on the atom, one search alone can miss a far lower form. "], "members": [{"member": "BaF₂(111)", "note": "[Ba's share of the crystal] + NH₃ → BaF₂(NH₃). It doesn't depend on the face.", "r²SCAN+rVV10": 3.34, "HSE06-D3(BJ)": 3.34, "rev-vdW-DF2": 3.03, "RPBE": 2.29, "ωB97M-V": 3.44}, {"member": "CaF₂(111)", "note": "[Ca's share of the crystal] + NH₃ → CaF₂(NH₃). It doesn't depend on the face.", "r²SCAN+rVV10": 3.65, "HSE06-D3(BJ)": 3.61, "rev-vdW-DF2": 3.23, "RPBE": 2.43, "ωB97M-V": 3.63}, {"member": "CdF₂(111)", "note": "[Cd's share of the crystal] + NH₃ → CdF₂(NH₃). It doesn't depend on the face.", "r²SCAN+rVV10": 2.47, "HSE06-D3(BJ)": 2.17, "rev-vdW-DF2": 1.81, "RPBE": 0.96, "ωB97M-V": 2.4}, {"member": "GaF₃(01-12) at its fivefold site", "note": "[Ga's share of the crystal] + NH₃ → GaF₃(NH₃). It doesn't depend on the face.", "r²SCAN+rVV10": 1.19, "HSE06-D3(BJ)": 0.87, "rev-vdW-DF2": 0.67, "RPBE": -0.16, "ωB97M-V": 1.09}, {"member": "GaF₃(01-12) with one added GaF₃ unit", "note": "[Ga's share of the crystal] + NH₃ → GaF₃(NH₃). It doesn't depend on the face.", "r²SCAN+rVV10": 1.19, "HSE06-D3(BJ)": 0.87, "rev-vdW-DF2": 0.67, "RPBE": -0.16, "ωB97M-V": 1.09}, {"member": "HfF₄(100)", "note": "[Hf's share of the crystal] + NH₃ → HfF₄(NH₃). It doesn't depend on the face.", "r²SCAN+rVV10": 1.6, "rev-vdW-DF2": 0.99, "RPBE": -0.25, "ωB97M-V": 1.66}, {"member": "HfF₄(100) with one added HfF₄ unit", "note": "[Hf's share of the crystal] + NH₃ → HfF₄(NH₃). It doesn't depend on the face.", "r²SCAN+rVV10": 1.6, "rev-vdW-DF2": 0.99, "RPBE": -0.25, "ωB97M-V": 1.66}, {"member": "LaF₃(0001)", "note": "[La's share of the crystal] + NH₃ → LaF₃(NH₃). It doesn't depend on the face.", "r²SCAN+rVV10": 3.62, "HSE06-D3(BJ)": 3.46, "rev-vdW-DF2": 3.02, "RPBE": 1.65, "ωB97M-V": 3.76}, {"member": "LiF(100)", "note": "[Li's share of the crystal] + NH₃ → LiF(NH₃). It doesn't depend on the face.", "r²SCAN+rVV10": 2.17, "HSE06-D3(BJ)": 2.22, "rev-vdW-DF2": 1.88, "RPBE": 1.5, "ωB97M-V": 2.06}, {"member": "MgF₂(110)", "note": "[Mg's share of the crystal] + NH₃ → MgF₂(NH₃). It doesn't depend on the face.", "r²SCAN+rVV10": 3.09, "HSE06-D3(BJ)": 2.99, "rev-vdW-DF2": 2.65, "RPBE": 2.0, "ωB97M-V": 2.95}, {"member": "NiF₂(110)", "note": "[Ni's share of the crystal] + NH₃ → NiF₂(NH₃). It doesn't depend on the face.", "r²SCAN+rVV10": 2.23, "HSE06-D3(BJ)": 1.98, "rev-vdW-DF2": 1.41, "RPBE": 0.68, "ωB97M-V": 2.22}, {"member": "ScF₃(100) at its fivefold site", "note": "[Sc's share of the crystal] + NH₃ → ScF₃(NH₃). It doesn't depend on the face. Its own record lists a doubt.", "r²SCAN+rVV10": 2.25, "HSE06-D3(BJ)": 2.22, "rev-vdW-DF2": 1.84, "RPBE": 1.26, "ωB97M-V": 2.3}, {"member": "ScF₃(100) at its sixfold site", "note": "[Sc's share of the crystal] + NH₃ → ScF₃(NH₃). It doesn't depend on the face. Its own record lists a doubt.", "r²SCAN+rVV10": 2.25, "HSE06-D3(BJ)": 2.22, "rev-vdW-DF2": 1.84, "RPBE": 1.26, "ωB97M-V": 2.3}, {"member": "SnF₄(001)", "note": "[Sn's share of the crystal] + NH₃ → SnF₄(NH₃). It doesn't depend on the face.", "r²SCAN+rVV10": 0.76, "HSE06-D3(BJ)": 0.47, "rev-vdW-DF2": 0.26, "RPBE": -0.63, "ωB97M-V": 0.67}, {"member": "SrF₂(111)", "note": "[Sr's share of the crystal] + NH₃ → SrF₂(NH₃). It doesn't depend on the face.", "r²SCAN+rVV10": 3.77, "HSE06-D3(BJ)": 3.74, "rev-vdW-DF2": 3.39, "RPBE": 2.63, "ωB97M-V": 3.78}, {"member": "YF₃(010)", "note": "[Y's share of the crystal] + NH₃ → YF₃(NH₃). It doesn't depend on the face.", "r²SCAN+rVV10": 3.45, "HSE06-D3(BJ)": 3.16, "rev-vdW-DF2": 2.81, "RPBE": 1.5, "ωB97M-V": 3.48}, {"member": "ZnF₂(110)", "note": "[Zn's share of the crystal] + NH₃ → ZnF₂(NH₃). It doesn't depend on the face.", "r²SCAN+rVV10": 1.87, "HSE06-D3(BJ)": 1.65, "rev-vdW-DF2": 1.33, "RPBE": 0.61, "ωB97M-V": 1.79}, {"member": "α-AlF₃(01-12) at its fivefold site", "note": "[Al's share of the crystal] + NH₃ → AlF₃(NH₃). It doesn't depend on the face.", "r²SCAN+rVV10": 1.56, "rev-vdW-DF2": 1.13, "RPBE": 0.32}, {"member": "α-AlF₃(01-12) at its sixfold site", "note": "[Al's share of the crystal] + NH₃ → AlF₃(NH₃). It doesn't depend on the face.", "r²SCAN+rVV10": 1.56, "rev-vdW-DF2": 1.13, "RPBE": 0.32}, {"member": "α-AlF₃(01-12) with one added AlF₃ unit", "note": "[Al's share of the crystal] + NH₃ → AlF₃(NH₃). It doesn't depend on the face.", "r²SCAN+rVV10": 1.56, "rev-vdW-DF2": 1.13, "RPBE": 0.32}, {"member": "α-AlF₃(11-20)", "note": "[Al's share of the crystal] + NH₃ → AlF₃(NH₃). It doesn't depend on the face.", "r²SCAN+rVV10": 1.56, "rev-vdW-DF2": 1.13, "RPBE": 0.32}, {"member": "β-PbF₂(111)", "note": "[Pb's share of the crystal] + NH₃ → PbF₂(NH₃). It doesn't depend on the face. Its own record lists a doubt.", "r²SCAN+rVV10": 1.59, "rev-vdW-DF2": 1.41, "RPBE": 0.76, "ωB97M-V": 1.6}, {"member": "β-ZrF₄(-111)", "note": "[Zr's share of the crystal] + NH₃ → ZrF₄(NH₃). It doesn't depend on the face.", "r²SCAN+rVV10": 1.53, "HSE06-D3(BJ)": 1.29, "rev-vdW-DF2": 0.96, "RPBE": -0.31, "ωB97M-V": 1.57}, {"member": "β-ZrF₄(100)", "note": "[Zr's share of the crystal] + NH₃ → ZrF₄(NH₃). It doesn't depend on the face.", "r²SCAN+rVV10": 1.53, "HSE06-D3(BJ)": 1.29, "rev-vdW-DF2": 0.96, "RPBE": -0.31, "ωB97M-V": 1.57}, {"member": "β-ZrF₄(100) with one added ZrF₄ unit", "note": "[Zr's share of the crystal] + NH₃ → ZrF₄(NH₃). It doesn't depend on the face.", "r²SCAN+rVV10": 1.53, "HSE06-D3(BJ)": 1.29, "rev-vdW-DF2": 0.96, "RPBE": -0.31, "ωB97M-V": 1.57}]}]}